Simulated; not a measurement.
{"material": "F-43m AlP(110) on C2/c GdNbO₄(010)", "family": "junctions of semiconductors and insulators", "design": {"substrate": "GdNbO4", "film": "AlP", "fit": 1}, "method": "One abrupt interface between two stoichiometric slabs in vacuum, at 0 K, with the film strained to the substrate. Indices are on the axes of each space group's standard setting. Each crystal was relaxed beforehand in r²SCAN+rVV10 in VASP. The learned potential PET-MAD ranked its faces and endings, and with D3 chose the arrangement, and but for magnetic metals and some other magnets set the film's thinning and inner displacements and each slab's far face, which DFT holds as they are. r²SCAN+rVV10 in our DFT code (PAW, 480 eV, dipole correction) relaxed up to 6 Å on each side of the interface, and the same atoms of each slab alone, for up to three pairs of endings. The values are those of the pair with the highest work of separation less the cost of its two cuts, which is the potential's less what the bare slabs gain in DFT. Band edges are those of the unstrained bulk crystals in HSE06, plus any spin–orbit shift from r²SCAN in VASP, lined up by the atoms' potentials in each slab's middle, and followed to the interface along any field there.", "check_against_measurements": {"summary": "The valence offsets were compared with published measurements on 103 pairs, whatever face was measured, and the conduction offsets on 40, many of them derived from measured gaps. They were 0.91 and 0.93 eV off (root mean square). Half of the valence offsets were within 0.38 eV, but 19 missed by over 1 eV, and the worst by 3.9 eV. Sorted afterwards, those with a face that is said to be made neutral by a partly filled plane, or with a warning of a field, did no better than predicting no change, and those with a gap of over 6 eV were about 1.2 eV off. The work and the dipole are unchecked. About a fifth of the library was added after this comparison: most of its magnets, ordered alloys and semimetals, every crystal of over 24 atoms, and those with Pr, Nd or a noble gas.", "properties": {"valence offset": {"bar": "missed, with a mean error in a change of 0.92 eV, against a bar of 0.35 and 1.76 for predicting no change", "least_change_taken_as_resolved": "0.95 eV"}, "conduction offset": {"bar": "missed, with a mean error in a change of 0.70 eV, against a bar of 0.35 and 1.42 for predicting no change", "least_change_taken_as_resolved": "0.95 eV"}}}, "known_limit": "Where our DFT code holds a lanthanide's 4f shell in the core, it uses pslibrary's PAW files with an added f projector. That projector was set by agreement with VASP, so a repeat in VASP isn't wholly independent. Our DFT code often warns that a k-mesh, which is shifted off Γ, lacks the crystal's symmetry. For 107 bulk crystals with that warning, the HSE06 gaps were within 0.1 eV of VASP's. Its effect on the slabs is untested.", "warnings": ["The 4f electrons of Gd are held in the core, as for a trivalent atom, by pslibrary's PAW files with an added f projector that was set by agreement with VASP.", "Nothing tests how far the two crystals would react in time, or whether this interface could be grown. Other faces, endings or oxygen contents can give very different values."], "substrate": {"formula": "GdNbO4", "space_group": "C2/c", "lattice_lengths_A": [7.089, 11.015, 5.095], "face": "(010)", "cells_in_the_ending": 1, "outer_planes_before_relaxing": "O₂, GdNb at 1.0 Å, O₂ at 2.0 Å, O₂ at 2.7 Å", "on_the_relaxed_bare_face": "each element's outermost atom lies at a depth of 0.0 Å for O, 1.0 Å for Gd and 1.1 Å for Nb", "hse06_gap_eV": 5.19, "r2scan_rvv10_gap_without_spin_orbit_coupling_eV": 4.12, "spin_orbit_coupling_included": true, "bare_ionisation_energy_eV": 8.29, "bare_electron_affinity_eV": 3.11}, "film": {"formula": "AlP", "space_group": "F-43m", "lattice_lengths_A": [5.464, 5.464, 5.464], "face": "(110)", "cells_in_the_ending": 1, "outer_planes_before_relaxing": "AlP, AlP at 1.9 Å", "on_the_relaxed_bare_face": "each element's outermost atom lies at a depth of 0.0 Å for P and 0.6 Å for Al", "note": "The lattice lengths are the unstrained crystal's, and the bare levels the strained film's.", "hse06_gap_eV": 2.27, "r2scan_rvv10_gap_without_spin_orbit_coupling_eV": 1.86, "spin_orbit_coupling_included": false, "bare_ionisation_energy_eV": 6.19, "bare_electron_affinity_eV": 3.93}, "fit": "4 cells of AlP(110) on 3 of GdNbO₄(010), with [1-10] along [102], in 81.2 Å² and 224 atoms; the film is strained by +0.4% and −4.2% in the plane and +1.5% along its normal", "values": {"valence_offset_eV": 3.35, "conduction_offset_eV": 0.43, "work_of_separation_J_per_m2": 0.93, "shortest_distance_across_A": 1.82, "interface_dipole_eV": 1.25, "alignment": "staggered (type II), with the lower conduction edge in GdNbO₄ and the higher valence edge in AlP"}, "standard_errors": {}, "definitions": {"valence_offset_eV": "The film's valence edge less the substrate's.", "conduction_offset_eV": "The film's conduction edge less the substrate's.", "work_of_separation_J_per_m2": "The energy to part the interface into two relaxed slabs, with the film still strained.", "shortest_distance_across_A": "The shortest distance between an atom of the substrate and one of the film.", "interface_dipole_eV": "How far joining raises the film's levels against the substrate's, from where a common vacuum level puts them."}, "search": ["the learned potential PET-MAD, with D3's dispersion, relaxed 32 placings, and has a work of separation of 1.00 J/m² for this one", "GdNbO₄ ends, before relaxing and in one cell of its face, in O₂, GdNb at 1.0 Å, O₂ at 2.0 Å, O₂ at 2.7 Å", "AlP ends, before relaxing and in one cell of its face, in AlP, AlP at 1.9 Å", "the potential has no spin, and was given Y in place of Gd"], "other_endings": [], "bonding": "shortest distance across 1.82 Å (Al–O, the film's atom first); contacts within 1.17 times their covalent radii and 0.7 Å of both atoms' shortest: Al–O 4.9 per nm² at 1.82–1.91 Å, P–Nb 1.2 per nm² at 2.91 Å, P–Gd 4.9 per nm² at 3.08–3.31 Å", "structure": {"cell_A": [[5.493, 5.31, 0.0], [-9.792, 5.31, 0.0], [0.0, 0.0, 53.76]], "symbols": "O O Gd Nb O O O O Nb Gd O O O O Gd Nb O O O O Nb Gd O O O O Gd Nb O O O O Nb Gd O O O O Gd Nb O O O O Nb Gd O O O O Gd Nb O O O O Nb Gd O O O O Gd Nb O O O O Nb Gd O O O O Gd Nb O O O O Nb Gd O O O O Gd Nb O O O O Nb Gd O O O O Gd Nb O O O O Nb Gd O O O O Gd Nb O O O O Nb Gd O O O O Gd Nb O O O O Nb Gd O O O O Gd Nb O O O O Nb Gd O O Al P Al P Al P Al P Al P Al P Al P Al P Al P Al P Al P Al P Al P Al P Al P Al P Al P Al P Al P Al P Al P Al P Al P Al P Al P Al P Al P Al P Al P Al P Al P Al P Al P Al P Al P Al P Al P Al P Al P Al P", "substrate_atoms": 144, "positions_from_the_learned_potential_A": [[-4.95, 4.22, 6.58], [-1.89, 6.41, 6.58], [-3.22, 7.97, 7.57], [-0.88, 5.31, 7.63], [-7.19, 4.04, 8.44], [0.35, 6.58, 8.45], [-2.25, 6.63, 9.26], [-4.19, 9.3, 9.26], [-3.42, 5.31, 10.03], [-0.68, 7.97, 10.27], [-4.64, 6.16, 11.15], [-7.3, 4.46, 11.15], [-2.03, 7.12, 12.02], [-4.42, 8.81, 12.02], [-5.97, 5.31, 12.92], [-3.22, 7.96, 13.17], [-4.38, 6.67, 13.99], [-2.07, 9.26, 13.99], [-5.02, 3.95, 14.69], [-1.83, 6.67, 14.69], [-0.68, 7.96, 15.51], [-3.42, 5.31, 15.76], [-1.87, 8.81, 16.65], [0.52, 7.12, 16.65], [-4.78, 4.47, 17.53], [-2.07, 6.15, 17.53], [-3.22, 7.96, 18.43], [-0.88, 5.31, 18.67], [-7.12, 4.01, 19.49], [0.27, 6.61, 19.49], [-2.27, 6.61, 20.2], [-4.18, 9.32, 20.2], [-3.42, 5.31, 21.02], [-0.68, 7.96, 21.27], [-4.62, 6.15, 22.16], [-7.32, 4.47, 22.16], [-1.98, 7.15, 23.21], [-4.43, 8.77, 23.09], [-6.0, 5.33, 23.94], [-3.22, 8.03, 24.28], [-4.34, 6.63, 25.1], [-2.18, 9.45, 24.98], [-5.08, 3.82, 26.12], [-1.82, 6.87, 26.13], [-0.64, 7.97, 27.14], [-3.43, 5.35, 26.85], [-1.87, 9.18, 27.99], [0.61, 6.52, 27.7], [-4.55, 9.53, 6.58], [-6.99, 6.41, 6.58], [1.47, 2.66, 7.57], [-5.97, 5.31, 7.63], [3.0, 4.04, 8.44], [-4.74, 6.58, 8.45], [-7.35, 6.63, 9.26], [0.51, 3.99, 9.26], [-8.52, 5.31, 10.03], [-5.77, 7.97, 10.27], [0.06, 0.85, 11.15], [2.89, 4.46, 11.15], [-7.13, 7.12, 12.02], [0.28, 3.5, 12.02], [4.22, 5.31, 12.92], [1.47, 2.66, 13.17], [0.32, 1.36, 13.99], [2.62, 3.95, 13.99], [-4.62, 9.26, 14.69], [-6.92, 6.67, 14.69], [-5.77, 7.96, 15.51], [-8.52, 5.31, 15.76], [2.83, 3.5, 16.65], [-4.58, 7.12, 16.65], [-4.38, 9.78, 17.53], [-7.16, 6.15, 17.53], [1.47, 2.66, 18.43], [-5.97, 5.31, 18.67], [3.07, 4.01, 19.49], [-4.82, 6.61, 19.49], [-7.37, 6.61, 20.2], [0.52, 4.01, 20.2], [-8.52, 5.31, 21.02], [-5.77, 7.96, 21.27], [0.08, 0.84, 22.16], [2.87, 4.47, 22.16], [-7.11, 7.07, 22.99], [0.26, 3.51, 22.98], [4.25, 5.3, 23.83], [1.47, 2.63, 24.06], [0.26, 1.39, 24.93], [2.71, 3.89, 24.82], [-4.61, 9.26, 25.76], [-7.0, 6.68, 25.68], [-5.83, 7.97, 26.49], [-8.62, 5.42, 26.74], [2.78, 3.64, 27.43], [-4.87, 6.89, 27.78], [0.15, 4.22, 6.58], [3.2, 6.41, 6.58], [-3.62, 2.66, 7.57], [4.22, 5.31, 7.63], [-2.1, 4.04, 8.44], [-0.05, 1.27, 8.45], [2.84, 6.63, 9.26], [-4.59, 3.99, 9.26], [1.67, 5.31, 10.03], [-1.07, 2.66, 10.27], [0.45, 6.16, 11.15], [-2.21, 4.46, 11.15], [-2.43, 1.81, 12.02], [-4.82, 3.5, 12.02], [-0.88, 5.31, 12.92], [-3.62, 2.66, 13.17], [0.72, 6.67, 13.99], [-2.47, 3.95, 13.99], [0.08, 3.95, 14.69], [-2.23, 1.36, 14.69], [-1.07, 2.66, 15.51], [1.67, 5.31, 15.76], [-2.27, 3.5, 16.65], [0.12, 1.81, 16.65], [0.32, 4.47, 17.53], [3.03, 6.15, 17.53], [-3.62, 2.66, 18.43], [4.22, 5.31, 18.67], [-2.03, 4.01, 19.49], [-0.12, 1.3, 19.49], [2.82, 6.61, 20.2], [-4.57, 4.01, 20.2], [1.67, 5.31, 21.02], [-1.07, 2.66, 21.27], [0.48, 6.15, 22.16], [-2.23, 4.47, 22.16], [-2.41, 1.84, 23.01], [-4.88, 3.52, 23.15], [-0.88, 5.3, 23.87], [-3.63, 2.61, 24.15], [0.74, 6.57, 24.85], [-2.55, 4.0, 25.03], [0.13, 3.96, 25.58], [-2.29, 1.35, 25.59], [-1.08, 2.65, 26.32], [1.73, 5.23, 26.4], [-2.03, 3.64, 27.63], [-0.19, 1.68, 27.51], [3.67, 5.76, 46.56], [-1.22, 2.58, 47.18], [-1.95, 3.46, 45.11], [-5.02, 9.76, 45.0], [3.93, 5.48, 43.04], [-1.12, 2.49, 43.09], [-1.94, 3.47, 41.11], [-5.01, 9.77, 41.11], [3.94, 5.46, 39.15], [-1.1, 2.46, 39.15], [-1.94, 3.47, 37.19], [-5.01, 9.77, 37.19], [3.94, 5.46, 35.23], [-1.1, 2.46, 35.23], [-1.88, 3.4, 33.21], [4.7, 4.55, 33.22], [4.0, 5.44, 31.07], [-1.12, 2.48, 31.13], [-2.2, 3.76, 29.44], [-4.78, 9.64, 29.29], [-2.6, 7.09, 46.56], [-1.99, 9.22, 47.18], [-8.22, 4.79, 45.11], [-1.5, 5.78, 45.0], [-2.34, 6.81, 43.04], [-1.89, 9.12, 43.09], [-8.21, 4.8, 41.11], [-1.49, 5.78, 41.11], [-2.33, 6.79, 39.15], [-1.88, 9.1, 39.15], [-8.21, 4.8, 37.19], [-1.49, 5.78, 37.19], [-2.33, 6.79, 35.23], [-1.88, 9.1, 35.23], [-8.29, 4.89, 33.35], [-1.42, 5.7, 33.34], [-2.38, 6.77, 31.51], [-1.84, 9.01, 31.64], [-8.01, 4.52, 29.63], [-1.79, 6.07, 29.41], [0.92, 3.11, 46.56], [1.53, 5.24, 47.18], [0.8, 6.11, 45.11], [-7.77, 7.11, 45.0], [1.18, 2.82, 43.04], [1.63, 5.14, 43.09], [0.8, 6.12, 41.11], [-7.76, 7.11, 41.11], [1.19, 2.81, 39.15], [1.64, 5.12, 39.15], [0.8, 6.12, 37.19], [-7.76, 7.11, 37.19], [1.19, 2.81, 35.23], [1.64, 5.12, 35.23], [0.88, 6.06, 33.19], [-7.84, 7.2, 33.22], [1.21, 2.73, 31.07], [1.66, 5.1, 31.11], [0.51, 6.47, 29.54], [-7.59, 6.78, 29.39], [-5.35, 4.44, 46.56], [-4.74, 6.57, 47.18], [-5.47, 7.44, 45.11], [-4.24, 3.12, 45.0], [-5.09, 4.15, 43.04], [-4.64, 6.47, 43.09], [-5.47, 7.45, 41.11], [-4.24, 3.13, 41.11], [-5.08, 4.13, 39.15], [-4.62, 6.45, 39.15], [-5.47, 7.45, 37.19], [-4.24, 3.13, 37.19], [-5.08, 4.13, 35.23], [-4.62, 6.45, 35.23], [-5.54, 7.55, 33.34], [-4.17, 3.07, 33.32], [-5.11, 4.21, 31.51], [-4.64, 6.47, 31.52], [-5.37, 7.4, 29.5], [-4.52, 3.46, 29.42]], "relaxed_positions_A": [[-4.95, 4.22, 6.58], [-1.89, 6.41, 6.58], [-3.22, 7.97, 7.57], [-0.88, 5.31, 7.63], [-7.19, 4.04, 8.44], [0.35, 6.58, 8.45], [-2.25, 6.63, 9.26], [-4.19, 9.3, 9.26], [-3.42, 5.31, 10.03], [-0.68, 7.97, 10.27], [-4.64, 6.16, 11.15], [-7.3, 4.46, 11.15], [-2.03, 7.12, 12.02], [-4.42, 8.81, 12.02], [-5.97, 5.31, 12.92], [-3.22, 7.96, 13.17], [-4.38, 6.67, 13.99], [-2.07, 9.26, 13.99], [-5.02, 3.95, 14.69], [-1.83, 6.67, 14.69], [-0.68, 7.96, 15.51], [-3.42, 5.31, 15.76], [-1.87, 8.81, 16.65], [0.52, 7.12, 16.65], [-4.78, 4.47, 17.53], [-2.07, 6.15, 17.53], [-3.22, 7.96, 18.43], [-0.88, 5.31, 18.67], [-7.12, 4.01, 19.49], [0.27, 6.61, 19.49], [-2.27, 6.61, 20.2], [-4.18, 9.32, 20.2], [-3.42, 5.31, 21.02], [-0.68, 7.96, 21.27], [-4.62, 6.15, 22.16], [-7.32, 4.47, 22.16], [-2.0, 7.16, 23.2], [-4.42, 8.76, 23.08], [-5.99, 5.31, 24.0], [-3.22, 8.03, 24.31], [-4.35, 6.64, 25.13], [-2.2, 9.44, 25.0], [-5.13, 3.83, 26.13], [-1.81, 6.88, 26.12], [-0.67, 7.99, 27.19], [-3.44, 5.36, 26.94], [-1.9, 9.17, 28.04], [0.57, 6.55, 27.76], [-4.55, 9.53, 6.58], [-6.99, 6.41, 6.58], [1.47, 2.66, 7.57], [-5.97, 5.31, 7.63], [3.0, 4.04, 8.44], [-4.74, 6.58, 8.45], [-7.35, 6.63, 9.26], [0.51, 3.99, 9.26], [-8.52, 5.31, 10.03], [-5.77, 7.97, 10.27], [0.06, 0.85, 11.15], [2.89, 4.46, 11.15], [-7.13, 7.12, 12.02], [0.28, 3.5, 12.02], [4.22, 5.31, 12.92], [1.47, 2.66, 13.17], [0.32, 1.36, 13.99], [2.62, 3.95, 13.99], [-4.62, 9.26, 14.69], [-6.92, 6.67, 14.69], [-5.77, 7.96, 15.51], [-8.52, 5.31, 15.76], [2.83, 3.5, 16.65], [-4.58, 7.12, 16.65], [-4.38, 9.78, 17.53], [-7.16, 6.15, 17.53], [1.47, 2.66, 18.43], [-5.97, 5.31, 18.67], [3.07, 4.01, 19.49], [-4.82, 6.61, 19.49], [-7.37, 6.61, 20.2], [0.52, 4.01, 20.2], [-8.52, 5.31, 21.02], [-5.77, 7.96, 21.27], [0.08, 0.84, 22.16], [2.87, 4.47, 22.16], [-7.14, 7.06, 22.99], [0.28, 3.52, 22.99], [4.25, 5.3, 23.89], [1.47, 2.64, 24.1], [0.26, 1.41, 24.96], [2.69, 3.9, 24.84], [-4.62, 9.26, 25.77], [-7.0, 6.68, 25.68], [-5.83, 7.96, 26.53], [-8.63, 5.43, 26.82], [2.76, 3.56, 27.47], [-4.9, 6.89, 27.83], [0.15, 4.22, 6.58], [3.2, 6.41, 6.58], [-3.62, 2.66, 7.57], [4.22, 5.31, 7.63], [-2.1, 4.04, 8.44], [-0.05, 1.27, 8.45], [2.84, 6.63, 9.26], [-4.59, 3.99, 9.26], [1.67, 5.31, 10.03], [-1.07, 2.66, 10.27], [0.45, 6.16, 11.15], [-2.21, 4.46, 11.15], [-2.43, 1.81, 12.02], [-4.82, 3.5, 12.02], [-0.88, 5.31, 12.92], [-3.62, 2.66, 13.17], [0.72, 6.67, 13.99], [-2.47, 3.95, 13.99], [0.08, 3.95, 14.69], [-2.23, 1.36, 14.69], [-1.07, 2.66, 15.51], [1.67, 5.31, 15.76], [-2.27, 3.5, 16.65], [0.12, 1.81, 16.65], [0.32, 4.47, 17.53], [3.03, 6.15, 17.53], [-3.62, 2.66, 18.43], [4.22, 5.31, 18.67], [-2.03, 4.01, 19.49], [-0.12, 1.3, 19.49], [2.82, 6.61, 20.2], [-4.57, 4.01, 20.2], [1.67, 5.31, 21.02], [-1.07, 2.66, 21.27], [0.48, 6.15, 22.16], [-2.23, 4.47, 22.16], [-2.42, 1.83, 23.0], [-4.86, 3.51, 23.14], [-0.89, 5.31, 23.95], [-3.62, 2.6, 24.18], [0.76, 6.57, 24.88], [-2.56, 3.99, 25.06], [0.14, 3.96, 25.63], [-2.29, 1.36, 25.61], [-1.08, 2.66, 26.38], [1.75, 5.24, 26.52], [-2.03, 3.63, 27.7], [-0.23, 1.69, 27.57], [3.63, 5.78, 46.65], [-1.25, 2.6, 47.27], [-1.98, 3.48, 45.2], [-5.06, 9.78, 45.09], [3.89, 5.5, 43.13], [-1.16, 2.5, 43.18], [-1.98, 3.49, 41.2], [-5.05, 9.78, 41.2], [3.9, 5.48, 39.24], [-1.14, 2.48, 39.24], [-1.98, 3.49, 37.28], [-5.05, 9.78, 37.28], [3.9, 5.48, 35.32], [-1.14, 2.48, 35.32], [-1.91, 3.41, 33.3], [4.66, 4.57, 33.29], [3.97, 5.46, 31.14], [-1.16, 2.51, 31.2], [-2.21, 3.77, 29.51], [-4.83, 9.68, 29.31], [-2.64, 7.11, 46.65], [-2.03, 9.24, 47.27], [-8.25, 4.81, 45.2], [-1.53, 5.8, 45.09], [-2.38, 6.82, 43.13], [-1.93, 9.14, 43.18], [-8.25, 4.81, 41.2], [-1.53, 5.8, 41.2], [-2.37, 6.81, 39.24], [-1.92, 9.12, 39.24], [-8.25, 4.81, 37.28], [-1.53, 5.8, 37.28], [-2.37, 6.81, 35.32], [-1.92, 9.12, 35.32], [-8.33, 4.9, 33.44], [-1.45, 5.7, 33.42], [-2.42, 6.77, 31.61], [-1.87, 9.01, 31.72], [-8.04, 4.53, 29.71], [-1.83, 6.1, 29.46], [0.88, 3.13, 46.65], [1.49, 5.26, 47.27], [0.76, 6.13, 45.2], [-7.8, 7.12, 45.09], [1.15, 2.84, 43.13], [1.59, 5.16, 43.18], [0.77, 6.14, 41.2], [-7.8, 7.13, 41.2], [1.15, 2.82, 39.24], [1.61, 5.14, 39.24], [0.77, 6.14, 37.28], [-7.8, 7.13, 37.28], [1.15, 2.82, 35.32], [1.61, 5.14, 35.32], [0.85, 6.06, 33.27], [-7.88, 7.22, 33.3], [1.18, 2.73, 31.15], [1.62, 5.13, 31.15], [0.46, 6.52, 29.6], [-7.65, 6.8, 29.41], [-5.39, 4.45, 46.65], [-4.78, 6.58, 47.27], [-5.51, 7.46, 45.2], [-4.28, 3.14, 45.09], [-5.12, 4.17, 43.13], [-4.68, 6.49, 43.18], [-5.5, 7.47, 41.2], [-4.27, 3.15, 41.2], [-5.11, 4.15, 39.24], [-4.66, 6.46, 39.24], [-5.5, 7.47, 37.28], [-4.27, 3.15, 37.28], [-5.11, 4.15, 35.32], [-4.66, 6.46, 35.32], [-5.58, 7.56, 33.43], [-4.2, 3.08, 33.39], [-5.14, 4.23, 31.59], [-4.69, 6.5, 31.58], [-5.41, 7.41, 29.55], [-4.55, 3.52, 29.46]], "largest_force_eV_per_A": 0.055}, "run_times": ["structure search with the learned potential PET-MAD and D3 (224 atoms): 655 s on 16 vCPUs (AMD EPYC).", "r²SCAN+rVV10 potentials and edges of a bulk crystal in our DFT code (12 atoms): 18 s on 16 vCPUs (AMD EPYC).", "HSE06 band edges of a bulk crystal in our DFT code (12 atoms): 48 s on 16 vCPUs (AMD EPYC).", "r²SCAN+rVV10 potentials and edges of a bulk crystal in our DFT code (2 atoms): 12 s on 16 vCPUs (AMD EPYC).", "HSE06 band edges of a bulk crystal in our DFT code (2 atoms): 4 s on 16 vCPUs (AMD EPYC).", "r²SCAN+rVV10 relaxation of a slab in our DFT code, 2 runs (144 to 224 atoms): 373 to 3,027 s each on 16 vCPUs (AMD EPYC).", "r²SCAN+rVV10 single point of a slab in our DFT code, 2 runs (144 to 224 atoms): 389 to 846 s each on 16 vCPUs (AMD EPYC, Intel Xeon).", "r²SCAN+rVV10 relaxation of a slab in our DFT code (80 atoms): 37 s on 16 vCPUs (AMD EPYC).", "r²SCAN+rVV10 single point of a slab in our DFT code (80 atoms): 18 s on 16 vCPUs (AMD EPYC)."]}